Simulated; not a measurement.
{"series": "The 180° wall on (10-10), the zigzag inversion boundary IDB*, in AlN with about 17% of its Al replaced, in arrangement 1", "what_changes": "the guests", "about": "These values are gathered from the members' own records, and the series may have further members that aren't given here. A pair of members is compared in the methods that have both. The methods disagree on it if two put it in opposite orders, each by more than any stated margin, and it's otherwise too close to tell if one is within that margin. Signs are counted likewise. A percentage is null where the mean size is within the margin. Agreement between methods doesn't show that they're right.", "quantities": [{"quantity": "the wall's energy, in mJ/m²", "methods_and_checks": ["Plane-wave PAW DFT at 0 K in the DFT code. The structures are r²SCAN+rVV10's, and the other methods are single points on those, scaled to their own lattices. No directly measured wall energy was found to check these against."], "members": [{"member": "B", "r²SCAN+rVV10": 256.0, "r²SCAN": 244.0, "PBEsol": 250.0, "LDA": 266.0, "HSE06": 246.0}, {"member": "Ca and Hf in the ratio 1:1", "r²SCAN+rVV10": 192.0, "r²SCAN": 182.0, "PBEsol": 184.0, "LDA": 194.0, "HSE06": 180.0}, {"member": "Ca and Si in the ratio 1:1", "r²SCAN+rVV10": 244.0, "r²SCAN": 232.0, "PBEsol": 235.0, "LDA": 248.0, "HSE06": 233.0}, {"member": "Ga", "r²SCAN+rVV10": 274.0, "r²SCAN": 261.0, "PBEsol": 266.0, "LDA": 282.0, "HSE06": 262.0}, {"member": "Gd", "r²SCAN+rVV10": 194.0, "r²SCAN": 183.0, "PBEsol": 182.0, "LDA": 194.0, "HSE06": 180.0}, {"member": "Lu", "r²SCAN+rVV10": 206.0, "r²SCAN": 196.0, "PBEsol": 197.0, "LDA": 209.0, "HSE06": 193.0}, {"member": "Mg and Hf in the ratio 1:1", "r²SCAN+rVV10": 214.0, "r²SCAN": 205.0, "PBEsol": 207.0, "LDA": 218.0, "HSE06": 203.0}, {"member": "Mg and Si in the ratio 1:1", "r²SCAN+rVV10": 265.0, "r²SCAN": 253.0, "PBEsol": 258.0, "LDA": 271.0, "HSE06": 256.0}, {"member": "Mg and Ta in the ratio 2:1", "r²SCAN+rVV10": 228.0, "r²SCAN": 218.0, "PBEsol": 221.0, "LDA": 231.0, "HSE06": 218.0}, {"member": "Mg and Ti in the ratio 1:1", "r²SCAN+rVV10": 229.0, "r²SCAN": 219.0, "PBEsol": 221.0, "LDA": 232.0, "HSE06": 219.0}, {"member": "Mg and Zr in the ratio 1:1", "r²SCAN+rVV10": 210.0, "r²SCAN": 200.0, "PBEsol": 202.0, "LDA": 212.0, "HSE06": 198.0}, {"member": "Sc", "r²SCAN+rVV10": 208.0, "r²SCAN": 198.0, "PBEsol": 199.0, "LDA": 210.0, "HSE06": 197.0}, {"member": "Sc and B in the ratio 1:1", "note": "As those two cells relaxed, 2 of their 108 rows moved by over a third of a reversal, so the walls aren't all flat.", "r²SCAN+rVV10": 251.0, "r²SCAN": 239.0, "PBEsol": 251.0, "LDA": 265.0, "HSE06": 243.0}, {"member": "Sc and Ga in the ratio 1:1", "r²SCAN+rVV10": 240.0, "r²SCAN": 228.0, "PBEsol": 231.0, "LDA": 244.0, "HSE06": 228.0}, {"member": "Sc and Y in the ratio 1:1", "r²SCAN+rVV10": 197.0, "r²SCAN": 187.0, "PBEsol": 188.0, "LDA": 199.0, "HSE06": 185.0}, {"member": "Y", "r²SCAN+rVV10": 187.0, "r²SCAN": 177.0, "PBEsol": 177.0, "LDA": 188.0, "HSE06": 174.0}, {"member": "Y and B in the ratio 1:1", "note": "As those two cells relaxed, 1 of their 108 rows moved by over a third of a reversal, so the walls aren't all flat.", "r²SCAN+rVV10": 230.0, "r²SCAN": 214.0, "PBEsol": 234.0, "LDA": 253.0, "HSE06": 218.0}, {"member": "Yb", "r²SCAN+rVV10": 201.0, "r²SCAN": 191.0, "PBEsol": 193.0, "LDA": 204.0, "HSE06": 189.0}, {"member": "Zn and Hf in the ratio 1:1", "r²SCAN+rVV10": 217.0, "r²SCAN": 206.0, "PBEsol": 209.0, "LDA": 220.0, "HSE06": 204.0}, {"member": "Zn and Ti in the ratio 1:1", "r²SCAN+rVV10": 235.0, "r²SCAN": 224.0, "PBEsol": 226.0, "LDA": 238.0, "HSE06": 223.0}], "agreement": {"margin": 10.0, "all methods": {"on_each_member's_sign": {"agree": 20, "disagree": 0}, "on_each_pair's_order": {"agree": 147, "disagree": 0, "too_close_to_tell": 43}}, "r²SCAN against r²SCAN+rVV10": {"on_each_member's_sign": {"agree": 20, "disagree": 0}, "on_each_pair's_order": {"agree": 149, "disagree": 0, "too_close_to_tell": 41}, "mean_difference": -11.1, "mean_absolute_difference_as_percent_of_the_mean_size": 4.9, "mean_absolute_difference_in_changes_between_members_as_percent_of_their_mean_size": 5.4}, "PBEsol against r²SCAN+rVV10": {"on_each_member's_sign": {"agree": 20, "disagree": 0}, "on_each_pair's_order": {"agree": 150, "disagree": 0, "too_close_to_tell": 40}, "mean_difference": -7.35, "mean_absolute_difference_as_percent_of_the_mean_size": 3.5, "mean_absolute_difference_in_changes_between_members_as_percent_of_their_mean_size": 10.6}, "LDA against r²SCAN+rVV10": {"on_each_member's_sign": {"agree": 20, "disagree": 0}, "on_each_pair's_order": {"agree": 152, "disagree": 0, "too_close_to_tell": 38}, "mean_difference": 5.0, "mean_absolute_difference_as_percent_of_the_mean_size": 2.2, "mean_absolute_difference_in_changes_between_members_as_percent_of_their_mean_size": 16.5}, "HSE06 against r²SCAN+rVV10": {"on_each_member's_sign": {"agree": 20, "disagree": 0}, "on_each_pair's_order": {"agree": 152, "disagree": 0, "too_close_to_tell": 38}, "mean_difference": -11.4, "mean_absolute_difference_as_percent_of_the_mean_size": 5.1, "mean_absolute_difference_in_changes_between_members_as_percent_of_their_mean_size": 5.5}}}, {"quantity": "the mean barrier to one step of the wall, in mJ/m²", "methods_and_checks": ["Plane-wave PAW DFT at 0 K in the DFT code. The structures are r²SCAN+rVV10's, and the other methods are single points on those, scaled to their own lattices. These barriers are for a periodic cell, and none has been checked against a measurement. In AlN eight defects' effects on one changed by 100% of their mean size, on average, in a cell of twice the area. The wall was held flat, so that all the rows of atoms in one plane reverse together. A wall that moves row by row meets lower barriers."], "members": [{"member": "B", "r²SCAN+rVV10": 467.0, "r²SCAN": 461.0, "PBEsol": 445.0, "LDA": 474.0, "HSE06": 465.0}, {"member": "Ca and Hf in the ratio 1:1", "r²SCAN+rVV10": 402.0, "r²SCAN": 401.0, "PBEsol": 366.0, "LDA": 381.0, "HSE06": 398.0}, {"member": "Ca and Si in the ratio 1:1", "r²SCAN+rVV10": 545.0, "r²SCAN": 545.0, "PBEsol": 498.0, "LDA": 515.0, "HSE06": 543.0}, {"member": "Ga", "r²SCAN+rVV10": 563.0, "r²SCAN": 562.0, "PBEsol": 517.0, "LDA": 545.0, "HSE06": 558.0}, {"member": "Gd", "r²SCAN+rVV10": 508.0, "r²SCAN": 507.0, "PBEsol": 460.0, "LDA": 483.0, "HSE06": 505.0}, {"member": "Lu", "r²SCAN+rVV10": 489.0, "r²SCAN": 489.0, "PBEsol": 444.0, "LDA": 466.0, "HSE06": 489.0}, {"member": "Mg and Hf in the ratio 1:1", "note": "Band 3 didn't fully converge, and the largest force at its top is 0.03 eV/Å.", "r²SCAN+rVV10": 359.0, "r²SCAN": 357.0, "PBEsol": 328.0, "LDA": 344.0, "HSE06": 351.0}, {"member": "Mg and Si in the ratio 1:1", "r²SCAN+rVV10": 535.0, "r²SCAN": 534.0, "PBEsol": 485.0, "LDA": 507.0, "HSE06": 528.0}, {"member": "Mg and Ta in the ratio 2:1", "r²SCAN+rVV10": 374.0, "r²SCAN": 373.0, "PBEsol": 343.0, "LDA": 362.0, "HSE06": 367.0}, {"member": "Mg and Ti in the ratio 1:1", "note": "Band 1 didn't fully converge, and the largest force at its top is 0.03 eV/Å.", "r²SCAN+rVV10": 385.0, "r²SCAN": 384.0, "PBEsol": 353.0, "LDA": 369.0, "HSE06": 379.0}, {"member": "Mg and Zr in the ratio 1:1", "note": "Band 3 didn't fully converge, and the largest force at its top is 0.03 eV/Å.", "r²SCAN+rVV10": 354.0, "r²SCAN": 352.0, "PBEsol": 323.0, "LDA": 339.0, "HSE06": 344.0}, {"member": "Sc", "r²SCAN+rVV10": 466.0, "r²SCAN": 467.0, "PBEsol": 422.0, "LDA": 443.0, "HSE06": 461.0}, {"member": "Sc and B in the ratio 1:1", "note": "As those two cells relaxed, 2 of their 108 rows moved by over a third of a reversal, so the walls aren't all flat.", "r²SCAN+rVV10": 506.0, "r²SCAN": 506.0, "PBEsol": 460.0, "LDA": 478.0, "HSE06": 503.0}, {"member": "Sc and Ga in the ratio 1:1", "r²SCAN+rVV10": 524.0, "r²SCAN": 523.0, "PBEsol": 478.0, "LDA": 502.0, "HSE06": 519.0}, {"member": "Sc and Y in the ratio 1:1", "r²SCAN+rVV10": 491.0, "r²SCAN": 491.0, "PBEsol": 445.0, "LDA": 467.0, "HSE06": 485.0}, {"member": "Y", "r²SCAN+rVV10": 491.0, "r²SCAN": 490.0, "PBEsol": 444.0, "LDA": 467.0, "HSE06": 486.0}, {"member": "Y and B in the ratio 1:1", "note": "As those two cells relaxed, 1 of their 108 rows moved by over a third of a reversal, so the walls aren't all flat.", "r²SCAN+rVV10": 544.0, "r²SCAN": 547.0, "PBEsol": 491.0, "LDA": 511.0, "HSE06": 542.0}, {"member": "Yb", "r²SCAN+rVV10": 489.0, "r²SCAN": 489.0, "PBEsol": 445.0, "LDA": 467.0, "HSE06": 488.0}, {"member": "Zn and Hf in the ratio 1:1", "r²SCAN+rVV10": 366.0, "r²SCAN": 364.0, "PBEsol": 334.0, "LDA": 351.0, "HSE06": 360.0}, {"member": "Zn and Ti in the ratio 1:1", "r²SCAN+rVV10": 395.0, "r²SCAN": 393.0, "PBEsol": 361.0, "LDA": 378.0, "HSE06": 390.0}], "agreement": {"margin": 10.0, "all methods": {"on_each_member's_sign": {"agree": 20, "disagree": 0}, "on_each_pair's_order": {"agree": 165, "disagree": 0, "too_close_to_tell": 25}}, "r²SCAN against r²SCAN+rVV10": {"on_each_member's_sign": {"agree": 20, "disagree": 0}, "on_each_pair's_order": {"agree": 174, "disagree": 0, "too_close_to_tell": 16}, "mean_difference": -0.9, "mean_absolute_difference_as_percent_of_the_mean_size": 0.3, "mean_absolute_difference_in_changes_between_members_as_percent_of_their_mean_size": 2.1}, "PBEsol against r²SCAN+rVV10": {"on_each_member's_sign": {"agree": 20, "disagree": 0}, "on_each_pair's_order": {"agree": 168, "disagree": 0, "too_close_to_tell": 22}, "mean_difference": -40.5, "mean_absolute_difference_as_percent_of_the_mean_size": 8.8, "mean_absolute_difference_in_changes_between_members_as_percent_of_their_mean_size": 11.8}, "LDA against r²SCAN+rVV10": {"on_each_member's_sign": {"agree": 20, "disagree": 0}, "on_each_pair's_order": {"agree": 165, "disagree": 0, "too_close_to_tell": 25}, "mean_difference": -20.2, "mean_absolute_difference_as_percent_of_the_mean_size": 4.5, "mean_absolute_difference_in_changes_between_members_as_percent_of_their_mean_size": 11.0}, "HSE06 against r²SCAN+rVV10": {"on_each_member's_sign": {"agree": 20, "disagree": 0}, "on_each_pair's_order": {"agree": 173, "disagree": 0, "too_close_to_tell": 17}, "mean_difference": -4.6, "mean_absolute_difference_as_percent_of_the_mean_size": 1.0, "mean_absolute_difference_in_changes_between_members_as_percent_of_their_mean_size": 3.6}}}]}